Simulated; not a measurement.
{"title": "Ordered monolayers of R–SH (R = butyl) on bare θ-TaN(0001), ending in Ta", "method": "Plane-wave PAW DFT in VASP 6.6.1, at 0 K with no vibrations. rev-vdW-DF2 relaxed the structures, and r²SCAN+rVV10, optB88-vdW and BEEF-vdW are single points on those. The three vdW-DFs use VASP's recommended PAW datasets at 500 eV, and r²SCAN+rVV10 harder ones at 600 eV. The single points have real-space projectors, a dipole correction and on a metal a finer mesh of k-points than the relaxations. Smearing is Gaussian, of 0.15 eV on a metal and otherwise 0.03, and energies are extrapolated to none. At each density, rigid molecules with extended chains were packed from random starts, the learned potential PET-MAD-S with D3 relaxed and varied the best of those, and DFT relaxed the lowest few. The free molecule is the lowest of up to four conformers, with its chain extended.", "known_errors": "This kind of calculation missed our marks against measured monolayers, each of which was compared at its measured density, or else at the one with the lowest energy per molecule. For 33 layers the change of work function was off by 0.5 to 0.6 eV (69 to 87%, by the functional), mostly too negative, which is about as poor as guessing one value. Only 8 of those were measured from a clean face, and there rev-vdW-DF2 was off by 0.4 eV (56%). The tilts of 22 were off by 23° (109%), mostly too large. The thicknesses of 13 were off by 18%, and the densities of 18 by 19%, both mostly too small. The energies are unchecked. A second, harder search of 55 random layers found a packing over 0.1 eV lower for 3 of them, by up to 0.3 eV (16%). It moved their changes of work function, which depend strongly on the packing, by about 0.14 eV (12%) on average, and by up to 1.6 eV. Finer k-points moved 16 layers' energies by at most 0.02 eV (0.3% on average). The layer is a perfect crystal with at most three molecules in its cell, on a flat face. So small a cell can space the heads unevenly, which overstates a layer's crowding. A real layer has disordered chains, domains and pinholes, and may rebuild the face, as thiolates do on Cu, Ag and Au by binding adatoms. The search started from the stated form of the head, with acidic protons free to move, so another form may be lower. No barrier to forming the layer, or to its falling apart, was calculated. The energies leave out the entropy that a gas loses on binding, and any solvent, so they don't by themselves say which density forms. ", "face": {"name": "bare θ-TaN(0001), ending in Ta", "made": "The slab was cut from the bulk crystal, with 7 atomic layers, and Ta outermost on both sides. The lowest 3 are held at the bulk's places. It keeps the lattice constants of r²SCAN+rVV10, and was relaxed again in each layer's own cell.", "caveat": "θ-TaN has the structure of WC, and isn't the usual hexagonal phase, ε. Barrier films are mostly cubic or amorphous.", "known_error": "The values are for the face as it was prepared, unless a doubt says otherwise."}, "molecule": {"formula": "C₄H₁₀S", "smiles": "SCCCC", "R": "butyl"}, "equation": "R–SH → RS* + ½ H₂", "notation": "* marks what is on the face, and a negative energy is downhill from the clean face and the gas. A tilt is from the face's normal, and the thickness runs from the clean face's highest atom to each molecule's highest, both other than H, and is averaged over the cell's molecules. The change of work function is that of the vacuum level over the face, against that under the slab.", "layers": [{"molecules_per_nm²": 5.38, "area_per_molecule_Å²": 18.6, "molecules_in_the_cell": 2, "k_points": "6×9", "energy_per_area_in_rev-vdW-DF2_eV_per_nm²": -15.7, "work_function_of_the_clean_slab_eV": {"rev-vdW-DF2": 5.28, "r²SCAN+rVV10": 5.24, "optB88-vdW": 5.26, "BEEF-vdW": 5.25}, "tilt_of_each_tail_degrees": [41, 10], "thickness_Å": 6.6, "gauche_bonds_within_the_cell's_tails": 0, "each_molecule's_bonds_to_the_face_Å": ["S–Ta 2.40, S–Ta 2.44, S–Ta 2.52", "S–Ta 2.43, S–Ta 2.52, S–Ta 2.83"], "packings_relaxed_with_the_potential": 80, "DFT's_other_packings_above_it_eV_per_molecule": [0.03, 0.05]}, {"molecules_per_nm²": 4.48, "area_per_molecule_Å²": 22.3, "molecules_in_the_cell": 1, "k_points": "9×9", "energy_per_area_in_rev-vdW-DF2_eV_per_nm²": -14.5, "work_function_of_the_clean_slab_eV": {"rev-vdW-DF2": 5.3, "r²SCAN+rVV10": 5.25, "optB88-vdW": 5.27, "BEEF-vdW": 5.26}, "tilt_of_each_tail_degrees": [41], "thickness_Å": 5.7, "gauche_bonds_within_the_cell's_tails": 0, "packings_relaxed_with_the_potential": 53, "DFT's_other_packings_above_it_eV_per_molecule": [0.0, 0.03]}, {"molecules_per_nm²": 3.84, "area_per_molecule_Å²": 26.0, "molecules_in_the_cell": 2, "k_points": "4×8", "energy_per_area_in_rev-vdW-DF2_eV_per_nm²": -12.3, "work_function_of_the_clean_slab_eV": {"rev-vdW-DF2": 5.26, "r²SCAN+rVV10": 5.24, "optB88-vdW": 5.26, "BEEF-vdW": 5.25}, "tilt_of_each_tail_degrees": [50, 40], "thickness_Å": 5.5, "gauche_bonds_within_the_cell's_tails": 0, "each_molecule's_bonds_to_the_face_Å": ["S–Ta 2.44, S–Ta 2.47, S–Ta 2.72"], "packings_relaxed_with_the_potential": 74, "DFT's_other_packings_above_it_eV_per_molecule": [0.05, 0.08]}], "between_the_densities": {"molecules_per_nm²_with_the_lowest_energy_per_molecule": {"rev-vdW-DF2": 4.48, "r²SCAN+rVV10": 4.48, "optB88-vdW": 4.48, "BEEF-vdW": 3.84}, "one_density_is_within_0.05_eV_of_the_lowest_in_every_method": true, "note": "An added molecule's energy is a small difference between two layers, which magnifies their errors several times."}, "structure_of_one_layer": {"molecules_per_nm²": 4.48, "cell_Å": [[2.537, 4.395, 0.0], [-5.075, 0.0, 0.0], [0.0, 0.0, 36.0]], "atoms_Å": ["Ta -2.54 1.47 1.00 held", "N -1.69 2.93 2.44 held", "Ta -2.54 1.47 3.88 held", "N -1.69 2.93 5.33", "Ta -2.54 1.47 6.78", "N -1.69 2.92 8.21", "Ta -2.52 1.46 9.69", "Ta 0.00 0.00 1.00 held", "N 0.85 1.47 2.44 held", "Ta 0.00 0.00 3.88 held", "N 0.85 1.47 5.34", "Ta 0.00 0.00 6.78", "N 0.85 1.47 8.24", "Ta -0.01 -0.05 9.67", "Ta 0.00 2.93 1.00 held", "N -1.69 0.00 2.44 held", "Ta 0.00 2.93 3.88 held", "N -1.69 0.00 5.33", "Ta 0.00 2.93 6.78", "N -1.70 0.01 8.20", "Ta -0.01 2.98 9.67", "S -4.53 1.46 11.53", "C -2.91 1.49 12.48", "C -2.98 2.60 13.52", "C -1.70 2.68 14.35", "C -1.75 3.79 15.40", "H -2.02 1.71 11.83", "H -2.79 0.48 12.90", "H -3.16 3.56 13.00", "H -3.85 2.42 14.19", "H -1.50 1.71 14.83", "H -0.85 2.86 13.66", "H -1.96 4.76 14.94", "H -0.79 3.87 15.95", "H -2.54 3.59 16.14"]}, "run_times": ["rev-vdW-DF2 relaxation of a molecule in VASP, with the learned potential PET-MAD-S choosing the steps, 2 runs (15 atoms): 190 to 277 s each on 32 vCPUs (AMD EPYC).", "single points of a molecule in VASP, in rev-vdW-DF2, optB88-vdW, BEEF-vdW (15 atoms): 207 s on 32 vCPUs (Intel Xeon).", "single points of a molecule in VASP, in r²SCAN+rVV10 (15 atoms): 176 s on 32 vCPUs (Intel Xeon).", "rev-vdW-DF2 relaxation of a molecule in VASP, with the learned potential PET-MAD-S choosing the steps (2 atoms): 160 s on 8 vCPUs (AMD EPYC).", "single points of a molecule in VASP, in rev-vdW-DF2, optB88-vdW, BEEF-vdW (2 atoms): 206 s on 8 vCPUs (AMD EPYC).", "single points of a molecule in VASP, in r²SCAN+rVV10 (2 atoms): 183 s on 8 vCPUs (AMD EPYC).", "search over packings with the learned potential PET-MAD-S and D3, 2 runs (63 to 77 atoms): 276 to 334 s each on 32 vCPUs (AMD EPYC, Intel Xeon).", "rev-vdW-DF2 relaxation in VASP, with the learned potential PET-MAD-S choosing the steps, 6 runs (63 to 77 atoms): 1,769 to 2,544 s each on 32 vCPUs (AMD EPYC, Intel Xeon).", "rev-vdW-DF2 relaxation in VASP, with the learned potential PET-MAD-S choosing the steps, 9 runs (21 to 49 atoms): 846 to 3,371 s each on 16 vCPUs (AMD EPYC, Intel Xeon).", "single points in VASP, in rev-vdW-DF2, optB88-vdW, BEEF-vdW, 2 runs (63 to 77 atoms): 2,608 to 3,112 s each on 32 vCPUs (AMD EPYC, Intel Xeon).", "single points in VASP, in r²SCAN+rVV10, 6 runs (21 to 77 atoms): 1,663 to 4,568 s each on 32 vCPUs (AMD EPYC, Intel Xeon).", "single points in VASP, in rev-vdW-DF2, with spin, 2 runs (63 to 77 atoms): 929 to 1,041 s each on 32 vCPUs (AMD EPYC).", "single points in VASP, in rev-vdW-DF2, optB88-vdW, BEEF-vdW, 4 runs (21 to 49 atoms): 1,136 to 2,466 s each on 16 vCPUs (AMD EPYC, Intel Xeon).", "search over packings with the learned potential PET-MAD-S and D3 (35 atoms): 141 s on 16 vCPUs (AMD EPYC).", "single points in VASP, in rev-vdW-DF2, with spin (35 atoms): 587 s on 16 vCPUs (AMD EPYC)."]}